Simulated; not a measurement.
{"material": "amorphous Ge₁₅Ga₈Te₇₇", "family": "chalcogenide glasses", "design": {"Ge": 15, "As": 0, "Sb": 0, "Si": 0, "Ga": 8, "chalcogens": {"Te": 100}}, "nominal_atomic_percent": {"Ge": 15, "Ga": 8, "Te": 77.0}, "method": "One small cell of this glass, which a learned potential quenched from the melt. r²SCAN-D3 in the DFT code relaxed the atoms without spin, in a cell whose volume the potential had set, and HSE06 was run on the result. A gap lies between a cell's highest filled and lowest empty levels at Γ. The gap without tail states leaves about four orbitals per hundred atoms out of each band. The formation energy is from the elements' crystals, with no correction. The quench is many orders of magnitude faster than any real melt's, and the glass has no hydrogen or pores, so a deposited film may be denser or lighter. This composition may crystallise or unmix when it is really melted. In tests r²SCAN-D3 lowered the potential's resting cells by 20 to 75 meV/atom, so the potential's structures are approximate.", "check_against_measurements": "None of these values has been checked against measurements.", "atoms_in_the_cell": {"Ga": 6, "Ge": 12, "Te": 61}, "shows_crystalline_order": false, "formation_energy_ev_per_atom": 0.007, "r2scan_gap_ev": 0.174, "r2scan_gap_without_tail_states_ev": 0.83, "hse06_gap_ev": 0.296, "hse06_gap_without_tail_states_ev": 1.12, "relaxation": {"converged": true, "steps": 11, "energy_change_ev": -3.196, "largest_force_left_ev_per_angstrom": 0.066}, "structure_from_the_learned_potential": {"cubic_cell_side_angstrom": 14.091, "positions_angstrom": {"Ga": [[0.969, 2.164, 2.464], [2.213, 13.401, 13.993], [2.349, 8.438, 5.191], [12.929, 9.352, 6.466], [4.078, 0.432, 7.586], [13.358, 8.565, 0.952]], "Ge": [[11.654, 3.245, 1.277], [7.619, 0.262, 6.166], [8.251, 6.319, 2.335], [4.725, 1.61, 1.071], [13.661, 5.634, 4.072], [6.177, 7.593, 4.519], [8.309, 2.816, 12.649], [5.119, 11.269, 5.746], [4.016, 11.535, 10.276], [1.573, 11.968, 7.134], [7.837, 4.064, 5.666], [1.543, 6.128, 0.07]], "Te": [[9.592, 11.274, 10.341], [6.485, 2.044, 4.635], [3.201, 2.795, 6.872], [0.974, 2.644, 10.541], [2.831, 8.21, 7.752], [13.94, 14.033, 6.863], [8.776, 6.706, 13.888], [6.364, 8.401, 11.108], [0.151, 3.45, 0.32], [5.691, 5.839, 2.636], [12.565, 8.368, 12.529], [13.7, 10.013, 8.908], [4.038, 5.542, 13.41], [8.433, 8.591, 3.62], [5.381, 13.376, 2.152], [10.0, 8.569, 9.793], [12.047, 12.206, 9.425], [13.048, 0.936, 12.16], [7.108, 2.765, 0.877], [7.521, 11.994, 5.049], [2.396, 9.993, 11.673], [1.835, 8.609, 1.078], [6.798, 8.743, 13.81], [2.466, 13.506, 9.426], [10.712, 10.634, 6.012], [6.486, 0.177, 8.508], [9.61, 13.718, 2.682], [3.411, 2.91, 2.934], [8.306, 12.07, 0.878], [3.26, 1.493, 13.026], [3.932, 7.015, 11.073], [3.359, 3.815, 9.372], [8.896, 5.305, 9.659], [9.36, 3.213, 7.666], [5.076, 10.11, 8.156], [0.646, 12.081, 12.349], [10.167, 0.85, 6.188], [11.067, 1.511, 10.283], [4.384, 9.559, 3.858], [2.131, 6.118, 3.992], [0.329, 6.507, 11.781], [12.124, 6.598, 2.174], [11.394, 0.582, 0.704], [12.524, 13.151, 4.736], [12.248, 10.76, 1.869], [13.157, 3.567, 8.78], [10.55, 10.853, 13.783], [13.383, 3.005, 4.331], [10.556, 4.208, 13.004], [9.112, 8.64, 7.162], [9.635, 4.65, 3.811], [0.58, 5.879, 7.943], [8.85, 0.444, 11.667], [0.479, 10.177, 4.621], [6.807, 4.051, 10.903], [6.351, 6.024, 6.657], [0.946, 13.657, 2.169], [12.508, 6.69, 6.349], [3.427, 13.24, 5.355], [5.826, 12.531, 11.877], [4.366, 11.696, 0.13]]}}, "structure_relaxed_by_dft": {"cubic_cell_side_angstrom": 14.091, "positions_angstrom": {"Ga": [[1.092, 2.254, 2.402], [2.118, 13.496, 13.949], [2.331, 8.409, 5.335], [12.93, 9.249, 6.408], [4.165, 0.582, 7.696], [13.496, 8.691, 0.85]], "Ge": [[11.701, 3.408, 1.439], [7.734, 0.369, 6.302], [8.3, 6.28, 2.126], [4.743, 1.595, 1.009], [13.64, 5.783, 3.985], [6.261, 7.64, 4.182], [8.175, 2.619, 12.782], [5.269, 11.446, 6.117], [3.922, 11.706, 10.2], [1.522, 11.656, 6.983], [7.663, 4.265, 5.55], [1.479, 5.881, 13.96]], "Te": [[10.152, 10.935, 10.788], [6.372, 2.062, 4.832], [3.469, 2.944, 6.853], [0.713, 2.612, 10.338], [2.51, 7.978, 7.89], [13.885, 13.752, 6.902], [8.945, 6.505, 13.682], [6.544, 8.239, 11.345], [0.136, 3.44, 0.196], [5.693, 6.109, 2.188], [12.911, 8.576, 12.357], [13.945, 9.847, 8.78], [3.795, 5.004, 13.027], [8.618, 8.496, 3.508], [5.374, 13.269, 1.932], [10.331, 8.368, 9.863], [12.274, 12.079, 9.234], [13.009, 1.109, 12.196], [7.111, 2.731, 1.052], [7.564, 12.157, 5.072], [2.293, 10.259, 11.725], [1.954, 8.206, 1.033], [7.185, 9.073, 13.904], [2.468, 13.743, 9.485], [10.67, 10.485, 6.107], [6.592, 0.26, 8.622], [9.506, 13.927, 2.641], [3.526, 3.118, 2.743], [8.231, 12.039, 0.999], [3.438, 1.402, 12.877], [3.938, 7.353, 11.527], [3.09, 4.211, 9.24], [7.919, 5.325, 9.65], [9.218, 3.845, 7.645], [5.35, 10.279, 8.484], [0.435, 12.325, 12.283], [10.3, 1.046, 6.51], [10.835, 1.112, 10.368], [4.517, 9.636, 4.253], [2.132, 6.104, 4.13], [0.341, 6.392, 11.643], [12.153, 6.727, 2.032], [11.488, 0.713, 0.782], [11.942, 13.421, 4.872], [12.584, 11.112, 1.462], [12.99, 3.252, 8.459], [10.342, 10.296, 0.102], [13.378, 3.153, 4.174], [10.34, 4.096, 12.981], [9.08, 8.591, 7.401], [9.501, 4.511, 3.654], [0.862, 5.633, 7.753], [8.955, 0.177, 12.1], [0.563, 10.213, 4.649], [6.417, 3.547, 11.029], [6.094, 6.242, 6.355], [1.188, 13.743, 2.263], [12.537, 6.585, 6.281], [3.534, 13.274, 5.487], [5.778, 12.347, 11.934], [4.121, 11.573, 14.081]]}}, "run_times": ["a learned potential's quench at 0.5 K/ps in LAMMPS, 4 melts to a run, 4 runs (400 atoms): 5,437 to 5,522 s each on 4 vCPUs (AMD EPYC).", "a learned potential's quench of 6 small cells in LAMMPS (79 atoms): 312 s on 4 vCPUs (AMD EPYC).", "r²SCAN-D3 relaxation, 6 runs (79 to 83 atoms): 109 to 1,045 s each on 16 vCPUs (AMD EPYC, Intel Xeon).", "r²SCAN-D3 single point, 6 runs (79 to 83 atoms): 10 to 18 s each on 16 vCPUs (AMD EPYC).", "HSE06 single point, 6 runs (79 to 83 atoms): 34 to 174 s each on 16 vCPUs (AMD EPYC, Intel Xeon)."]}